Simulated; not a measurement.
{"formula": "Ti2(PO4)2(SeO4)", "space_group": "Cc", "property": "effective masses", "method": {"name": "r²SCAN without spin–orbit coupling or phonons, as the bare bands' conductivity masses, averaged over each edge's carriers at 300 K", "program": "The DFT code and BoltzTraP2 26.3.1"}, "notes": ["A carrier's mass is the harmonic mean over directions.", "The distance to the next band is the least at one k-point, among the states within 0.1 eV of the edge.", "Values are capped at 50 mₑ. A heavier mass is only rough, and the interpolation's noise can make it far too light.", "Coordinates of k are in the reciprocal axes of the conventional cell.", "The remaining notes are on the crystal's structure and ground state.", "In a wide-gap oxide of Ti, V, Nb, Ta, Mo or W, the gap in r²SCAN is typically 0 to 15% below the measured edge of absorption, by our tests."], "caution": "Some of these results are doubtful; see the notes after them.", "values": {"electron_mass_mₑ": 6.9, "electron_masses_by_direction_mₑ": {"at 11° from a": 4.5, "along b": 8.0, "at 11° from the normal to the ab plane": 11}, "electron_density_of_states_mass_mₑ": 7.6, "effective_density_of_conduction_states_at_300_K_per_cm3": 5.2e+20, "conduction_bottom_at": "zone-boundary point k = (1, 0, 0)", "distance_to_the_next_conduction_band_eV": 0.0, "hole_mass_mₑ": 5.6, "hole_masses_by_direction_mₑ": {"along c": 2.7, "along b": 7.0, "normal to the bc plane": "over 50"}, "hole_density_of_states_mass_mₑ": 6.7, "effective_density_of_valence_states_at_300_K_per_cm3": 4.4e+20, "valence_top_at": "zone-boundary point k = (1, 0, 0)", "distance_to_the_next_valence_band_eV": 0.04}, "structure": {"cell": {"a": 14.808, "b": 8.633, "c": 8.859, "beta": 123.96}, "sites": [["Ti", "4a", 0, 0.2298, 0], ["Ti", "4a", 0.2181, 0.2551, 0.6437], ["P", "4a", 0.1133, 0.0237, 0.8265], ["P", "4a", 0.2492, 0.396, 0.3278], ["Se", "4a", 0.4589, 0.0944, 0.8023], ["O", "4a", 0.0258, 0.0764, 0.167], ["O", "4a", 0.05, 0.1217, 0.8828], ["O", "4a", 0.0668, 0.3181, 0.4673], ["O", "4a", 0.1441, 0.3203, 0.1735], ["O", "4a", 0.1674, 0.1298, 0.7629], ["O", "4a", 0.1955, 0.0779, 0.484], ["O", "4a", 0.2425, 0.4279, 0.7924], ["O", "4a", 0.2624, 0.3711, 0.5114], ["O", "4a", 0.3496, 0.3319, 0.3394], ["O", "4a", 0.3629, 0.1695, 0.8191], ["O", "4a", 0.4382, 0.123, 0.6037], ["O", "4a", 0.4653, 0.0925, 0.3263]], "relaxed_in": "r²SCAN", "starting_structure": "a guess, made by putting other elements into another crystal's structure, and relaxing or resizing it with learned potentials"}, "ground_state": {"method": "r²SCAN", "program": "dft", "energy_above_hull_meV_per_atom": 0, "magnetic_order": "none"}, "notes_on_the_results": {"notes": ["Holes, whose edge lies at the zone-boundary point k = (1, 0, 0): 2.70 mₑ along c, 6.97 along b and 54 normal to the bc plane, with a harmonic mean of 5.64. Their density-of-states mass, with all bands and valleys, is 6.74 mₑ. At the edge's own wavevector, the next band lies 0.24 eV lower. Among the states within 0.1 eV of the edge, that vertical distance falls to about 0.04 eV."], "on_the_method": {"known_error": "We have no test on bands as narrow as its electrons' and holes', whose masses depend strongly on the functional, and whose real carriers often hop as small polarons."}}, "run_times": {"this_property": ["r²SCAN single point with band energies, 6 runs (34 atoms, 24 k-points): from 11 s (bands at 5 k-points) to 2.6 min (bands at 279 k-points) on 16 vCPUs (AMD EPYC), summing to 8.2 min.", "BoltzTraP2, band interpolation and Boltzmann transport (34 atoms, 16 bands, 441 irreducible k-points): 29 s on 4 vCPUs (AMD EPYC).", "Together these used 2.2 vCPU-hours."]}}